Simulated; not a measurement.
{"material": "P-3m1 TiS₂(0001) on Fd-3m ZnAl₂S₄(111)", "family": "junctions of semiconductors and insulators", "design": {"substrate": "ZnAl2S4", "film": "TiS2", "fit": 1}, "method": "One abrupt interface between two stoichiometric slabs in vacuum, at 0 K, with the film strained to the substrate. Indices are on the axes of each space group's standard setting. Each crystal was relaxed beforehand in r²SCAN+rVV10 in VASP. The learned potential PET-MAD ranked its faces and endings, and with D3 chose the arrangement, and but for magnetic metals and some other magnets set the film's thinning and inner displacements and each slab's far face, which DFT holds as they are. r²SCAN+rVV10 in our DFT code (PAW, 480 eV, dipole correction) relaxed up to 6 Å on each side of the interface, and the same atoms of each slab alone, for up to three pairs of endings. The values are those of the pair with the highest work of separation less the cost of its two cuts, which is the potential's less what the bare slabs gain in DFT. Band edges are those of the unstrained bulk crystals in HSE06, plus any spin–orbit shift from r²SCAN in VASP, lined up by the atoms' potentials in each slab's middle, and followed to the interface along any field there.", "check_against_measurements": {"summary": "The valence offsets were compared with published measurements on 103 pairs, whatever face was measured, and the conduction offsets on 40, many of them derived from measured gaps. They were 0.91 and 0.93 eV off (root mean square). Half of the valence offsets were within 0.38 eV, but 19 missed by over 1 eV, and the worst by 3.9 eV. Sorted afterwards, those with a face that is said to be made neutral by a partly filled plane, or with a warning of a field, did no better than predicting no change, and those with a gap of over 6 eV were about 1.2 eV off. The work and the dipole are unchecked. About a fifth of the library was added after this comparison: most of its magnets, ordered alloys and semimetals, every crystal of over 24 atoms, and those with Pr, Nd or a noble gas.", "properties": {"valence offset": {"bar": "missed, with a mean error in a change of 0.92 eV, against a bar of 0.35 and 1.76 for predicting no change", "least_change_taken_as_resolved": "0.95 eV"}, "conduction offset": {"bar": "missed, with a mean error in a change of 0.70 eV, against a bar of 0.35 and 1.42 for predicting no change", "least_change_taken_as_resolved": "0.95 eV"}}}, "known_limit": "Our DFT code often warns that a k-mesh, which is shifted off Γ, lacks the crystal's symmetry. For 107 bulk crystals with that warning, the HSE06 gaps were within 0.1 eV of VASP's. Its effect on the slabs is untested.", "warnings": ["Nothing tests how far the two crystals would react in time, or whether this interface could be grown. Other faces, endings or oxygen contents can give very different values."], "caution": "Some of these results are doubtful; see the notes after them.", "substrate": {"formula": "ZnAl2S4", "space_group": "Fd-3m", "lattice_lengths_A": [9.982, 9.982, 9.982], "face": "(111)", "cells_in_the_ending": 2, "outer_planes_before_relaxing": "Al, Zn₂ at 0.7 Å, S₈ at 1.5 Å, Al₆ at 2.9 Å", "on_the_relaxed_bare_face": "each element's outermost atom lies at a depth of 0.0 Å for Al, 0.6 Å for Zn and 0.7 Å for S", "hse06_gap_eV": 3.41, "r2scan_rvv10_gap_without_spin_orbit_coupling_eV": 2.87, "spin_orbit_coupling_included": true, "bare_ionisation_energy_eV": 6.08, "bare_electron_affinity_eV": 2.66}, "film": {"formula": "TiS2", "space_group": "P-3m1", "lattice_lengths_A": [3.412, 3.412, 5.724], "face": "(0001)", "cells_in_the_ending": 1, "outer_planes_before_relaxing": "S, Ti at 1.4 Å, S at 2.8 Å", "on_the_relaxed_bare_face": "each element's outermost atom lies at a depth of 0.0 Å for S and 1.3 Å for Ti", "note": "The lattice lengths are the unstrained crystal's, and the bare levels the strained film's.", "hse06_gap_eV": 0.61, "r2scan_rvv10_gap_without_spin_orbit_coupling_eV": 0.12, "spin_orbit_coupling_included": false, "bare_ionisation_energy_eV": 6.41, "bare_electron_affinity_eV": 5.79}, "fit": "8 cells of TiS₂(0001) on 2 of ZnAl₂S₄(111), with [11-20] along [1-10], in 86.3 Å² and 208 atoms; the film is strained by +3.4% and +3.4% in the plane and −2.2% along its normal", "values": {"valence_offset_eV": 0.04, "conduction_offset_eV": -2.76, "work_of_separation_J_per_m2": 0.76, "shortest_distance_across_A": 2.42, "interface_dipole_eV": 0.37, "alignment": "between types I and II, as the two valence edges are nearly level"}, "standard_errors": {"valence_offset_eV": 0.2, "conduction_offset_eV": 0.2, "interface_dipole_eV": 0.2}, "definitions": {"valence_offset_eV": "The film's valence edge less the substrate's.", "conduction_offset_eV": "The film's conduction edge less the substrate's.", "work_of_separation_J_per_m2": "The energy to part the interface into two relaxed slabs, with the film still strained.", "shortest_distance_across_A": "The shortest distance between an atom of the substrate and one of the film.", "interface_dipole_eV": "How far joining raises the film's levels against the substrate's, from where a common vacuum level puts them.", "standard_errors": "Rough allowances for tied endings, a field in a slab, charge in r²SCAN's bands or a semimetal's gap on the k-mesh. They aren't statistical, and leave out the method's own error."}, "search": ["the learned potential PET-MAD, with D3's dispersion, relaxed 32 placings, and has a work of separation of 0.98 J/m² for this one", "ZnAl₂S₄(111) is made neutral by a partly filled outer plane, and ends, before relaxing and in 2 cells of its face, in Al, Zn₂ at 0.7 Å, S₈ at 1.5 Å, Al₆ at 2.9 Å", "TiS₂ ends, before relaxing and in one cell of its face, in S, Ti at 1.4 Å, S at 2.8 Å"], "other_endings": [], "bonding": "shortest distance across 2.42 Å (S–Zn, the film's atom first); contacts within 1.17 times their covalent radii and 0.7 Å of both atoms' shortest: S–Zn 2.3 per nm² at 2.42–2.57 Å, S–Al 3.5 per nm² at 2.52–2.55 Å, Ti–Al 1.2 per nm² at 3.20 Å", "structure": {"cell_A": [[-3.529, 6.113, 0.0], [-10.587, -6.113, 0.0], [0.0, 0.0, 57.6]], "symbols": "Al Zn Zn S S S S S S S S Al Al Al Al Al Al S S S S S S S S Zn Zn Al Al Zn Zn S S S S S S S S Al Al Al Al Al Al S S S S S S S S Zn Zn Al Al Zn Zn S S S S S S S S Al Al Al Al Al Al S S S S S S S S Zn Zn Al Al Zn Zn S S S S S S S S Al Al Al Al Al Al S S S S S S S S Zn Zn Al S Ti S S Ti S S Ti S S Ti S S Ti S S Ti S S Ti S S Ti S S Ti S S Ti S S Ti S S Ti S S Ti S S Ti S S Ti S S Ti S S Ti S S Ti S S Ti S S Ti S S Ti S S Ti S S Ti S S Ti S S Ti S S Ti S S Ti S S Ti S S Ti S S Ti S S Ti S S Ti S", "substrate_atoms": 112, "positions_from_the_learned_potential_A": [[-7.09, 4.05, 7.12], [-10.84, 1.89, 7.98], [-3.34, 2.14, 7.76], [-8.98, -2.91, 7.89], [-8.78, 3.07, 8.01], [-10.54, -0.21, 7.89], [-5.38, 3.07, 8.0], [-12.11, -2.92, 7.84], [-3.55, -0.08, 8.0], [-3.55, 6.1, 8.06], [-7.03, 0.0, 8.11], [-5.42, -0.99, 9.47], [-5.15, 5.18, 9.47], [-7.1, 1.9, 9.47], [-12.31, -1.0, 9.24], [-8.85, -1.03, 9.28], [-10.55, -4.05, 9.24], [-7.05, 4.08, 10.61], [-10.59, -2.04, 10.64], [-8.73, 0.92, 10.81], [-12.49, 0.94, 10.75], [-7.09, -1.91, 10.81], [-1.63, 0.99, 10.78], [-5.39, 0.96, 10.82], [-3.49, 4.2, 10.78], [-7.12, -4.11, 11.57], [-3.49, 2.06, 11.59], [-0.0, 0.0, 12.26], [-7.06, 0.0, 12.26], [-3.53, -2.04, 12.98], [-10.59, -2.04, 12.98], [-5.42, -0.94, 13.76], [-1.63, -0.94, 13.76], [-7.06, 1.89, 13.76], [-12.48, -0.94, 13.76], [-8.69, -0.94, 13.76], [-10.59, -4.22, 13.76], [-7.06, -4.08, 13.86], [-3.53, 2.04, 13.86], [-1.76, 1.02, 15.14], [-8.82, -5.09, 15.14], [-3.53, 4.08, 15.14], [-8.82, 1.02, 15.14], [-5.29, 1.02, 15.14], [-7.06, -2.04, 15.14], [-0.0, 0.0, 16.43], [-7.06, 0.0, 16.43], [-5.16, 2.98, 16.53], [-5.42, -3.13, 16.53], [-3.53, 0.15, 16.53], [-8.69, -3.13, 16.53], [-1.89, 2.98, 16.53], [-10.59, 0.15, 16.53], [-3.53, -2.04, 17.3], [-10.59, -2.04, 17.3], [-7.06, -4.08, 18.02], [-3.53, 2.04, 18.02], [-0.0, 0.0, 18.75], [-7.06, 0.0, 18.75], [-1.89, 1.09, 19.52], [-8.69, -5.02, 19.52], [-3.53, 3.93, 19.52], [-8.95, 1.09, 19.52], [-5.16, 1.09, 19.52], [-7.06, -2.19, 19.52], [-3.53, -2.04, 19.62], [-10.59, -2.04, 19.62], [-8.82, -3.06, 20.91], [-5.29, -3.06, 20.91], [-10.59, 0.0, 20.91], [-5.29, 3.06, 20.91], [-1.76, 3.06, 20.91], [-3.53, -0.0, 20.91], [-7.06, -4.08, 22.19], [-3.53, 2.04, 22.19], [-12.22, -1.09, 22.29], [-1.89, -1.09, 22.29], [-10.59, -3.93, 22.29], [-5.16, -1.09, 22.29], [-8.95, -1.09, 22.29], [-7.06, 2.19, 22.29], [-0.0, 0.0, 23.07], [-7.06, 0.0, 23.07], [-3.53, -2.04, 23.79], [-10.59, -2.04, 23.79], [-7.08, -4.09, 24.52], [-3.5, 2.06, 24.53], [-8.95, -2.99, 25.24], [-8.71, 3.12, 25.23], [-10.6, -0.14, 25.24], [-5.41, 3.14, 25.24], [-12.21, -2.98, 25.26], [-3.52, -0.14, 25.24], [-10.58, -6.11, 25.38], [-7.06, -0.0, 25.38], [-5.23, -1.04, 26.64], [-1.76, -1.01, 26.74], [-7.04, 2.11, 26.64], [-12.35, -1.03, 26.75], [-8.89, -1.06, 26.64], [-10.59, -4.07, 26.76], [-3.54, -2.04, 27.93], [-10.57, -2.03, 27.95], [-8.68, 0.95, 28.02], [-8.95, -5.16, 28.03], [-7.05, -1.87, 28.02], [-1.62, 0.93, 28.05], [-5.43, 0.94, 28.02], [-3.54, 4.24, 28.05], [-7.1, -4.1, 28.55], [-3.47, 2.07, 28.4], [-7.05, 0.01, 29.41], [-3.49, -2.0, 50.48], [-5.25, 3.08, 49.13], [-7.02, 2.07, 47.78], [-3.49, -2.01, 44.9], [-5.26, 3.08, 43.54], [-7.02, 2.06, 42.18], [-3.49, -2.01, 39.3], [-5.26, 3.08, 37.95], [-7.02, 2.06, 36.59], [-3.52, -2.02, 33.64], [-5.25, 3.13, 32.33], [-7.05, 1.99, 30.98], [-8.79, 1.05, 50.48], [-7.01, 0.03, 49.13], [-8.79, -0.99, 47.78], [-8.79, 1.04, 44.9], [-7.02, 0.02, 43.54], [-8.79, -0.99, 42.18], [-8.79, 1.04, 39.3], [-7.02, 0.02, 37.95], [-8.79, -0.99, 36.59], [-8.85, 1.05, 33.72], [-6.98, 0.02, 32.58], [-8.75, -0.97, 30.98], [-5.26, 1.05, 50.48], [-3.49, 0.03, 49.13], [-5.26, -0.99, 47.78], [-5.26, 1.04, 44.9], [-3.49, 0.02, 43.54], [-5.26, -0.99, 42.18], [-5.26, 1.04, 39.3], [-3.49, 0.02, 37.95], [-5.26, -0.99, 36.59], [-5.22, 1.07, 33.72], [-3.41, 0.04, 32.33], [-5.35, -0.97, 30.99], [-7.02, -2.0, 50.48], [-5.25, -3.03, 49.13], [-7.02, -4.04, 47.78], [-7.02, -2.01, 44.9], [-5.26, -3.03, 43.54], [-7.02, -4.05, 42.18], [-7.02, -2.01, 39.3], [-5.26, -3.03, 37.95], [-7.02, -4.05, 36.59], [-7.05, -2.07, 33.72], [-8.83, 3.04, 32.38], [-7.04, -4.06, 30.97], [-8.79, -5.06, 50.48], [-10.54, 0.03, 49.13], [-12.32, -0.99, 47.78], [-8.79, -5.07, 44.9], [-10.55, 0.02, 43.54], [-12.31, -0.99, 42.18], [-8.79, -5.07, 39.3], [-10.55, 0.02, 37.95], [-12.31, -0.99, 36.59], [-8.8, -5.07, 33.67], [-10.62, -0.01, 32.31], [-12.33, -0.99, 30.94], [-3.49, 4.11, 50.48], [-12.31, -3.03, 49.13], [-3.49, 2.07, 47.78], [-3.49, 4.1, 44.9], [-12.32, -3.03, 43.54], [-3.49, 2.06, 42.18], [-3.49, 4.1, 39.3], [-12.32, -3.03, 37.95], [-3.49, 2.06, 36.59], [-3.5, 4.09, 33.67], [-12.28, -3.0, 32.27], [-3.51, 2.06, 30.95], [-10.55, -2.0, 50.48], [-8.78, -3.03, 49.13], [-10.55, -4.04, 47.78], [-10.55, -2.01, 44.9], [-8.79, -3.03, 43.54], [-10.55, -4.05, 42.18], [-10.55, -2.01, 39.3], [-8.79, -3.03, 37.95], [-10.55, -4.05, 36.59], [-10.56, -2.01, 33.68], [-8.88, -3.07, 32.3], [-10.56, -4.06, 30.94], [-1.73, 1.05, 50.48], [-10.54, -6.08, 49.13], [-1.73, -0.99, 47.78], [-1.73, 1.04, 44.9], [-10.55, -6.09, 43.54], [-1.73, -0.99, 42.18], [-1.73, 1.04, 39.3], [-10.55, -6.09, 37.95], [-1.73, -0.99, 36.59], [-1.74, 1.05, 33.67], [-14.09, -0.01, 32.32], [-1.75, -1.0, 30.95]], "relaxed_positions_A": [[-7.09, 4.05, 7.12], [-10.84, 1.89, 7.98], [-3.34, 2.14, 7.76], [-8.98, -2.91, 7.89], [-8.78, 3.07, 8.01], [-10.54, -0.21, 7.89], [-5.38, 3.07, 8.0], [-12.11, -2.92, 7.84], [-3.55, -0.08, 8.0], [-3.55, 6.1, 8.06], [-7.03, 0.0, 8.11], [-5.42, -0.99, 9.47], [-5.15, 5.18, 9.47], [-7.1, 1.9, 9.47], [-12.31, -1.0, 9.24], [-8.85, -1.03, 9.28], [-10.55, -4.05, 9.24], [-7.05, 4.08, 10.61], [-10.59, -2.04, 10.64], [-8.73, 0.92, 10.81], [-12.49, 0.94, 10.75], [-7.09, -1.91, 10.81], [-1.63, 0.99, 10.78], [-5.39, 0.96, 10.82], [-3.49, 4.2, 10.78], [-7.12, -4.11, 11.57], [-3.49, 2.06, 11.59], [0.0, 0.0, 12.26], [-7.06, 0.0, 12.26], [-3.53, -2.04, 12.98], [-10.59, -2.04, 12.98], [-5.42, -0.94, 13.76], [-1.63, -0.94, 13.76], [-7.06, 1.89, 13.76], [-12.48, -0.94, 13.76], [-8.69, -0.94, 13.76], [-10.59, -4.22, 13.76], [-7.06, -4.08, 13.86], [-3.53, 2.04, 13.86], [-1.76, 1.02, 15.14], [-8.82, -5.09, 15.14], [-3.53, 4.08, 15.14], [-8.82, 1.02, 15.14], [-5.29, 1.02, 15.14], [-7.06, -2.04, 15.14], [0.0, 0.0, 16.43], [-7.06, 0.0, 16.43], [-5.16, 2.98, 16.53], [-5.42, -3.13, 16.53], [-3.53, 0.15, 16.53], [-8.69, -3.13, 16.53], [-1.89, 2.98, 16.53], [-10.59, 0.15, 16.53], [-3.53, -2.04, 17.3], [-10.59, -2.04, 17.3], [-7.06, -4.08, 18.02], [-3.53, 2.04, 18.02], [0.0, 0.0, 18.75], [-7.06, 0.0, 18.75], [-1.89, 1.09, 19.52], [-8.69, -5.02, 19.52], [-3.53, 3.93, 19.52], [-8.95, 1.09, 19.52], [-5.16, 1.09, 19.52], [-7.06, -2.19, 19.52], [-3.53, -2.04, 19.62], [-10.59, -2.04, 19.62], [-8.82, -3.06, 20.91], [-5.29, -3.06, 20.91], [-10.59, 0.0, 20.91], [-5.29, 3.06, 20.91], [-1.76, 3.06, 20.91], [-3.53, 0.0, 20.91], [-7.06, -4.08, 22.19], [-3.53, 2.04, 22.19], [-12.22, -1.09, 22.29], [-1.89, -1.09, 22.29], [-10.59, -3.93, 22.29], [-5.16, -1.09, 22.29], [-8.95, -1.09, 22.29], [-7.06, 2.19, 22.29], [0.0, 0.0, 23.07], [-7.06, 0.0, 23.07], [-3.53, -2.04, 23.79], [-10.59, -2.04, 23.79], [-7.08, -4.09, 24.49], [-3.51, 2.05, 24.5], [-8.95, -2.99, 25.26], [-8.71, 3.12, 25.26], [-10.59, -0.14, 25.26], [-5.41, 3.14, 25.27], [-12.22, -2.98, 25.28], [-3.51, -0.14, 25.26], [-10.58, -6.11, 25.4], [-7.06, 0.0, 25.4], [-5.23, -1.04, 26.64], [-1.77, -1.02, 26.75], [-7.05, 2.11, 26.64], [-12.35, -1.04, 26.75], [-8.89, -1.05, 26.64], [-10.61, -4.06, 26.75], [-3.55, -2.05, 27.97], [-10.58, -2.03, 27.98], [-8.69, 0.94, 28.04], [-8.96, -5.17, 28.04], [-7.06, -1.88, 28.04], [-1.62, 0.93, 28.09], [-5.43, 0.94, 28.05], [-3.54, 4.25, 28.09], [-7.1, -4.1, 28.57], [-3.48, 2.07, 28.39], [-7.07, -0.0, 29.4], [-3.5, -2.01, 50.52], [-5.26, 3.08, 49.17], [-7.03, 2.06, 47.81], [-3.5, -2.02, 44.94], [-5.27, 3.08, 43.58], [-7.03, 2.06, 42.22], [-3.5, -2.02, 39.34], [-5.27, 3.08, 37.99], [-7.03, 2.06, 36.63], [-3.51, -2.02, 33.66], [-5.23, 3.13, 32.33], [-7.05, 1.98, 31.0], [-8.8, 1.05, 50.52], [-7.03, 0.02, 49.17], [-8.8, -0.99, 47.81], [-8.8, 1.04, 44.94], [-7.03, 0.02, 43.58], [-8.8, -1.0, 42.22], [-8.8, 1.04, 39.34], [-7.03, 0.02, 37.99], [-8.8, -1.0, 36.63], [-8.84, 1.05, 33.74], [-7.0, 0.03, 32.6], [-8.75, -0.97, 30.99], [-5.27, 1.05, 50.52], [-3.5, 0.02, 49.17], [-5.27, -0.99, 47.81], [-5.27, 1.04, 44.94], [-3.51, 0.02, 43.58], [-5.27, -1.0, 42.22], [-5.27, 1.04, 39.34], [-3.51, 0.02, 37.99], [-5.27, -1.0, 36.63], [-5.22, 1.07, 33.74], [-3.43, 0.03, 32.34], [-5.34, -0.98, 31.0], [-7.03, -2.01, 50.52], [-5.26, -3.03, 49.17], [-7.03, -4.05, 47.81], [-7.03, -2.02, 44.94], [-5.27, -3.04, 43.58], [-7.03, -4.06, 42.22], [-7.03, -2.02, 39.34], [-5.27, -3.04, 37.99], [-7.03, -4.06, 36.63], [-7.05, -2.06, 33.74], [-8.82, 3.06, 32.39], [-7.04, -4.06, 30.99], [-8.8, -5.07, 50.52], [-10.56, 0.02, 49.17], [-12.33, -0.99, 47.81], [-8.8, -5.07, 44.94], [-10.56, 0.02, 43.58], [-12.33, -1.0, 42.22], [-8.8, -5.07, 39.34], [-10.56, 0.02, 37.99], [-12.33, -1.0, 36.63], [-8.81, -5.08, 33.68], [-10.64, -0.02, 32.32], [-12.33, -1.0, 30.93], [-3.5, 4.1, 50.52], [-12.32, -3.03, 49.17], [-3.5, 2.06, 47.81], [-3.5, 4.1, 44.94], [-12.33, -3.04, 43.58], [-3.5, 2.06, 42.22], [-3.5, 4.1, 39.34], [-12.33, -3.04, 37.99], [-3.5, 2.06, 36.63], [-3.49, 4.09, 33.67], [-12.3, -3.02, 32.27], [-3.52, 2.05, 30.96], [-10.56, -2.01, 50.52], [-8.79, -3.03, 49.17], [-10.56, -4.05, 47.81], [-10.56, -2.02, 44.94], [-8.8, -3.04, 43.58], [-10.56, -4.06, 42.22], [-10.56, -2.02, 39.34], [-8.8, -3.04, 37.99], [-10.56, -4.06, 36.63], [-10.56, -2.02, 33.68], [-8.87, -3.08, 32.32], [-10.56, -4.06, 30.93], [-1.74, 1.05, 50.52], [-10.56, -6.09, 49.17], [-1.74, -0.99, 47.81], [-1.74, 1.04, 44.94], [-10.56, -6.09, 43.58], [-1.74, -1.0, 42.22], [-1.74, 1.04, 39.34], [-10.56, -6.09, 37.99], [-1.74, -1.0, 36.63], [-1.73, 1.05, 33.67], [-14.11, 0.01, 32.29], [-1.75, -1.01, 30.94]], "largest_force_eV_per_A": 0.017}, "notes_on_the_results": {"warnings": ["The slab of ZnAl₂S₄ carries a field, by which its levels are put 0.13 eV higher at the interface than in its middle. The values are less sure for that.", "Alone, the slab of ZnAl₂S₄ has states deep in its gap, as a face that isn't fully reconstructed does. Its bare levels, the dipole and the work may therefore be far from a real surface's, and so may the line-up where the crystals hardly bond.", "In the slab of TiS₂, the elements' potentials have shifted from the bulk's by amounts that differ by 0.27 eV, and their mean places its edges.", "In r²SCAN's narrower gaps the two crystals' bands overlap, so charge that passes between them may make the offsets too small."]}, "run_times": ["structure search with the learned potential PET-MAD and D3 (208 atoms): 681 s on 16 vCPUs (AMD EPYC).", "r²SCAN+rVV10 potentials and edges of a bulk crystal in our DFT code, 2 runs (3 to 14 atoms): 9 to 11 s each on 16 vCPUs (Intel Xeon).", "HSE06 band edges of a bulk crystal in our DFT code, 2 runs (3 to 14 atoms): 12 s each on 16 vCPUs (AMD EPYC, Intel Xeon).", "r²SCAN+rVV10 relaxation of a slab in our DFT code, 3 runs (96 to 208 atoms): 50 to 530 s each on 16 vCPUs (AMD EPYC, Intel Xeon).", "r²SCAN+rVV10 single point of a slab in our DFT code, 3 runs (96 to 208 atoms): 70 to 285 s each on 16 vCPUs (AMD EPYC)."]}